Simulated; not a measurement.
{"material": "amorphous Si₁₁Ge₁₀Te₇₉", "family": "chalcogenide glasses", "design": {"Ge": 10, "As": 0, "Sb": 0, "Si": 11, "Ga": 0, "chalcogens": {"Te": 100}}, "nominal_atomic_percent": {"Si": 11, "Ge": 10, "Te": 79.0}, "method": "One small cell of this glass, which a learned potential quenched from the melt. r²SCAN-D3 in the DFT code relaxed the atoms without spin, in a cell whose volume the potential had set, and HSE06 was run on the result. A gap lies between a cell's highest filled and lowest empty levels at Γ. The gap without tail states leaves about four orbitals per hundred atoms out of each band. The formation energy is from the elements' crystals, with no correction. The quench is many orders of magnitude faster than any real melt's, and the glass has no hydrogen or pores, so a deposited film may be denser or lighter. This composition may crystallise or unmix when it is really melted. In tests r²SCAN-D3 lowered the potential's resting cells by 20 to 75 meV/atom, so the potential's structures are approximate.", "check_against_measurements": "None of these values has been checked against measurements.", "atoms_in_the_cell": {"Ge": 8, "Si": 9, "Te": 64}, "shows_crystalline_order": false, "formation_energy_ev_per_atom": 0.056, "r2scan_gap_ev": 0.429, "r2scan_gap_without_tail_states_ev": 1.105, "hse06_gap_ev": 0.587, "hse06_gap_without_tail_states_ev": 1.448, "relaxation": {"converged": true, "steps": 35, "energy_change_ev": -3.687, "largest_force_left_ev_per_angstrom": 0.044}, "structure_from_the_learned_potential": {"cubic_cell_side_angstrom": 14.323, "positions_angstrom": {"Ge": [[10.297, 13.315, 1.339], [9.887, 10.911, 12.934], [8.478, 5.9, 1.088], [13.747, 5.954, 10.856], [11.844, 8.955, 10.262], [0.27, 3.715, 5.746], [14.228, 6.955, 7.538], [7.879, 12.56, 7.065]], "Si": [[13.432, 4.267, 13.633], [1.384, 4.403, 2.323], [5.01, 4.631, 3.092], [0.99, 1.579, 4.935], [0.048, 12.414, 6.112], [8.966, 1.793, 8.186], [5.974, 10.24, 5.302], [13.415, 11.285, 2.718], [1.489, 5.309, 4.468]], "Te": [[6.706, 5.065, 7.707], [0.133, 1.469, 11.13], [11.689, 7.32, 8.199], [5.054, 0.672, 1.298], [5.8, 7.829, 9.605], [10.619, 2.781, 2.675], [12.181, 12.125, 12.477], [8.524, 10.224, 8.113], [13.475, 5.376, 1.572], [2.194, 10.65, 0.4], [10.802, 3.104, 9.333], [9.405, 0.389, 3.384], [0.131, 7.383, 4.895], [9.704, 10.728, 1.231], [7.217, 12.286, 4.523], [5.885, 2.263, 3.376], [8.979, 3.386, 0.484], [12.944, 13.419, 1.449], [7.935, 2.972, 6.225], [6.06, 9.169, 1.399], [10.027, 14.017, 7.256], [5.129, 11.551, 0.445], [5.797, 2.291, 13.482], [1.293, 12.53, 8.334], [1.25, 11.646, 4.034], [11.389, 10.665, 4.105], [7.671, 4.433, 11.775], [13.967, 8.5, 11.724], [1.271, 4.863, 12.491], [3.198, 8.421, 12.683], [6.992, 6.634, 13.389], [3.901, 13.351, 11.798], [7.094, 6.076, 3.324], [3.182, 0.805, 5.852], [7.748, 8.589, 6.038], [5.016, 9.942, 11.307], [5.957, 13.681, 8.449], [3.969, 6.047, 10.712], [4.492, 11.026, 7.204], [3.86, 5.215, 5.313], [13.233, 0.262, 5.552], [7.857, 12.407, 12.305], [8.938, 5.762, 9.612], [1.201, 1.872, 2.424], [1.333, 8.696, 8.884], [2.891, 8.825, 6.531], [12.603, 10.681, 6.628], [3.503, 5.075, 1.092], [9.21, 0.167, 13.533], [12.31, 0.744, 9.518], [4.571, 3.815, 9.076], [2.026, 0.896, 8.396], [4.379, 9.175, 3.674], [9.684, 8.631, 11.691], [7.282, 1.329, 9.994], [1.436, 12.438, 12.652], [12.085, 11.509, 9.773], [11.575, 5.285, 12.299], [13.001, 1.789, 13.528], [0.703, 4.492, 8.184], [12.071, 3.669, 5.441], [3.405, 1.767, 12.119], [13.89, 9.472, 1.066], [10.569, 7.324, 1.332]]}}, "structure_relaxed_by_dft": {"cubic_cell_side_angstrom": 14.323, "positions_angstrom": {"Ge": [[10.567, 13.427, 1.125], [9.966, 10.652, 13.0], [8.408, 5.778, 1.081], [13.489, 5.113, 10.363], [11.218, 8.569, 9.921], [0.247, 4.16, 5.999], [14.164, 7.355, 7.509], [7.775, 12.508, 6.98]], "Si": [[13.458, 4.564, 13.706], [1.324, 4.654, 2.477], [4.876, 4.553, 3.038], [0.876, 1.951, 5.256], [14.231, 12.694, 6.288], [9.045, 1.568, 8.196], [5.797, 10.236, 4.986], [13.571, 11.489, 2.837], [1.489, 5.622, 4.593]], "Te": [[6.528, 4.833, 7.735], [14.213, 1.784, 11.152], [11.579, 6.755, 7.71], [4.858, 0.5, 1.493], [5.48, 7.703, 8.971], [10.812, 2.796, 2.589], [12.486, 11.194, 12.605], [8.28, 10.086, 7.864], [13.449, 5.584, 1.67], [2.227, 11.121, 0.586], [10.745, 2.745, 9.643], [9.464, 0.474, 3.088], [0.597, 7.949, 5.026], [9.718, 10.911, 1.289], [6.902, 12.466, 4.497], [5.977, 2.265, 3.204], [9.346, 3.444, 0.301], [13.155, 13.584, 1.532], [8.088, 2.857, 6.307], [6.462, 8.898, 1.549], [10.036, 13.793, 7.204], [5.984, 11.05, 14.192], [5.828, 1.642, 13.504], [1.245, 12.608, 8.47], [1.284, 12.079, 4.248], [11.507, 10.665, 4.048], [7.418, 4.274, 11.88], [13.274, 7.655, 11.462], [1.189, 4.935, 12.307], [2.86, 8.896, 11.674], [6.571, 6.329, 13.549], [3.808, 13.284, 11.814], [7.043, 5.831, 3.347], [3.107, 1.094, 5.996], [7.662, 8.613, 5.611], [5.423, 9.969, 11.74], [5.871, 13.49, 8.494], [3.828, 6.405, 10.766], [4.161, 10.95, 6.767], [3.846, 5.142, 5.28], [13.123, 0.604, 5.846], [8.716, 12.612, 11.811], [8.716, 5.423, 9.761], [1.249, 2.139, 2.766], [0.517, 9.291, 9.157], [3.442, 8.322, 7.162], [12.649, 10.726, 6.621], [3.384, 5.176, 1.081], [10.293, 0.205, 13.027], [12.295, 0.383, 9.811], [4.838, 3.529, 9.347], [2.231, 0.9, 8.567], [4.276, 9.294, 3.221], [9.173, 8.546, 11.643], [7.452, 0.869, 10.001], [1.376, 12.194, 12.42], [11.962, 11.148, 9.917], [11.496, 5.707, 12.626], [13.203, 2.051, 13.775], [1.261, 5.201, 8.212], [12.052, 4.449, 5.822], [3.339, 1.689, 12.322], [0.1, 9.593, 1.362], [10.092, 7.566, 1.626]]}}, "run_times": ["a learned potential's quench at 0.5 K/ps in LAMMPS, 4 melts to a run, 4 runs (400 atoms): 3,749 to 4,236 s each on 4 vCPUs (Intel Xeon).", "a learned potential's quench of 6 small cells in LAMMPS (81 atoms): 145 s on 4 vCPUs (Intel Xeon).", "r²SCAN-D3 relaxation, 6 runs (81 atoms): 271 to 903 s each on 16 vCPUs (AMD EPYC, Intel Xeon).", "r²SCAN-D3 single point, 6 runs (81 atoms): 9 to 35 s each on 16 vCPUs (AMD EPYC, Intel Xeon).", "HSE06 single point, 6 runs (81 atoms): 27 to 106 s each on 16 vCPUs (AMD EPYC, Intel Xeon)."]}